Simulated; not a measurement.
{"formula": "Ti10AlSb5", "space_group": "I422", "property": "orbital make-up of the electronic states", "method": {"name": "r²SCAN, with Löwdin's projections of the states", "program": "our DFT code", "known_error": "In our tests on 61 crystals, our DFT code and VASP agreed within 0.05 eV on a centre and 1 point on a share nine times in ten, but another choice of orbitals often changes a share by 10 to 60% of itself, and typically moves a centre by 0.1 eV, or by 0.3 for an early metal's d and 0.7 for a metal's p."}, "notes": ["Our DFT code projects the states on free atoms' orbitals, made orthogonal by Löwdin's method, and our own script averages over energy, so counts and shares are approximate.", "A shell's centre is the mean energy of the middle 80% of its filled states, over all its element's atoms, and its marks are the means around their 10% and 90% points. Its count includes its share of the bonds, so a formally empty shell has one too.", "Energies are from the Fermi level, and states are counted down to −17 eV. A shell may have gaps between its marks, so its centre is a mean and needn't be a level. Weight in a distant band can pull a mark far out, and the centre too.", "Densities of states are of both spins, and are converged to about 5%, except beside narrow peaks and in dips. Those at the Fermi level are averaged over about 0.1 eV, so beside a steep edge they take in its tail.", "The rest of the states lies in shells that aren't named, such as most elements' outer s, or in no orbital, as between the atoms. Most metals' empty p shells aren't projected on, so their neighbours' counts and shares take in part of that weight.", "These states are calculated without spin–orbit coupling, which would split Sb 5p."], "caution": "The crystal's structure or ground state is in some doubt; see the notes after the results.", "values": {"filled_shells": {"Ti 3d": {"electrons_per_atom": 3.1, "centre_eV": -1.49, "lower_mark_eV": -4.5, "upper_mark_eV": -0.3}, "Al 3p": {"electrons_per_atom": 2.6, "centre_eV": null, "lower_mark_eV": null, "upper_mark_eV": -1.4}, "Sb 5s": {"electrons_per_atom": 1.5, "centre_eV": -10.59, "lower_mark_eV": -11.6, "upper_mark_eV": -7.8}, "Sb 5p": {"electrons_per_atom": 3.8, "centre_eV": -3.96, "lower_mark_eV": -5.8, "upper_mark_eV": -2.3}}, "states_at_the_fermi_level_per_eV_per_atom": 0.9, "mean_states_per_eV_per_atom_in_ranges_from_the_fermi_level": {"−1.5 to 0 eV": 0.92, "−0.3 to 0 eV": 0.77, "0 to 0.3 eV": 1.01, "0 to 1.5 eV": 0.97}, "shares_at_the_fermi_level_percent": {"Ti 3d": 90, "Sb 5p": 2, "Al 3p": 1, "the rest": 7}, "states_at_the_fermi_level_per_eV_per_atom_of_its_element": {"Ti 3d": 1.29, "Al 3p": 0.12, "Sb 5s": 0.008, "Sb 5p": 0.068}}, "structure": {"cell": {"a": 10.484, "c": 5.283}, "sites": [["Ti", "4c", 0, 0.5, 0], ["Ti", "16k", 0.0762, 0.2226, 0.2403], ["Al", "2a", 0, 0, 0], ["Sb", "2b", 0, 0, 0.5], ["Sb", "8j", 0.1634, 0.6634, 0.25]], "relaxed_in": "r²SCAN", "starting_structure": "a guess, made by putting other elements into another crystal's structure, and relaxing or resizing it with learned potentials"}, "ground_state": {"method": "r²SCAN", "program": "our DFT code", "energy_above_hull_meV_per_atom": 0, "magnetic_order": "ferromagnetic", "kind_of_order_is_decided_in_this_method": false}, "notes_on_the_results": {"notes": ["Part of Al 3p lies far down, among the s bands, which pull its lower mark down to −8.8 eV, and can pull its centre too, which comes out at −3.12 eV, so neither is given as a value.", "Within 1.5 eV of the Fermi level the density of states, per eV and atom and averaged over about 0.1 eV, is highest (1.68) at −0.80 eV. It stays above half of that from −1.03 to −0.43 eV. Within 1.5 eV of the Fermi level it is lowest (0.31) at the lower end of that range.", "The remaining notes are on the crystal's structure and ground state.", "The magnetic order is undecided, since the lowest states are too close to rank with confidence. DFT often gives a metal weak moments that the real one lacks, so this one's may not be real."]}, "run_times": {"this_property": ["Our DFT code, r²SCAN single point with density of states, 2 runs (16 atoms, 14×14×14 k-mesh for the density of states, spin-polarised): 4.8 min (8×8×8 k-mesh) and 9.9 min (12×12×12 k-mesh) on 16 vCPUs (AMD EPYC)."]}}